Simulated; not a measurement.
{"film": "amorphous In₂O₃", "defect": "a doubly ionised oxygen vacancy", "series": "Oxygen vacancies in whole cells of amorphous In–Ga–Zn oxides, from film to film", "method": "Plane-wave PAW DFT in our DFT code, at the one k-point (¼, ¼, ¼) and at the film's own fixed lattice. r²SCAN found the structures, with the middle of a smooth cutoff at 330 eV in the searches and then at 540 eV. HSE06, DD-PBE0 and HISS are single points at those structures, at 510 eV. DD-PBE0 has 1/ε∞ = 0.243 of exact exchange, by the film's calculated ε∞, and HISS is a double range-separated hybrid. An even number of electrons was relaxed without spin, and then tested for a lower magnetic state in r²SCAN, but not in the hybrids. \"HSE06, relaxed\" has each structure converged again in HSE06. The search alone was at the k-point (½, ½, ½). A site is named by the metals about its O in the perfect film. A vacancy's site is the O's place that is left over when all O are matched to those by the least movement. The vacancy was relaxed at every O, and again with each near O halfway into it. Further starts came from a learned potential, which relaxed nine hard shakes at every O, and annealed the 16 lowest sites for 16 ps at up to 900 K. The neutral vacancy was relaxed at every O and about the lowest ionised forms, with metals drawn together, but had no anneal of its own, which may raise the level. A neutral form counts only if it keeps its electrons, though one that gives them to the conduction band may lie lower. A minimum or a hop wasn't kept if its atoms that move over 0.5 Å (16 or more, for a neutral form) form a chain across the cell, and so join their own images. A glass can relax for good when it's disturbed. So at low or limiting minima the defect was undone and the film relaxed, and any gain of over 0.05 eV was added back there, and at each minimum that is nearer to that film than to the first. That test can miss a gain, so a low site may still owe some of its depth to one. It can also find a gain that a form hadn't taken, which puts that form too high. A vacancy's O was put back in its own place and in other holes, 24 of them for the lowest sites. Hops between those minima were then tried in rounds, the likeliest to carry the flow first, by nudged elastic bands, and each saddle was converged and relaxed down both sides. It gets the lesser of their gains, and lies no lower than either. A converged elastic band also joins its own ends, at its top, and a low one that failed to was run longer, with twice the images. A band can step over a narrow saddle or a gain, or pass through a minimum or a hop that spans the cell, and so may join its ends too low. A minimum's chain across the cell was counted from the first film. But once the search had ended, up to two refused minima of charge +2 were tested further, if they lay over 0.05 eV under the lowest and had no chain as counted from a film that had relaxed for good. Each was kept if it stayed that low after more tests for a gain, and also after allowing for its change against plain vacancies in a cell four times as large. A gain that those tests found was also added back at any kept minimum that is nearer to its film than to every earlier one. The long-range barrier is the top of the lowest way that was found from a site to its own periodic image, over the cell's lowest site, without the zero-point energy. The diffusivity D is that of one defect in equilibrium on the whole periodic network, as the mean of three axes. The search aims at the lowest way in any direction, so D is often that of one channel, which repeats from cell to cell. Rates are from harmonic transition-state theory with quantum modes and no thermal expansion, times Skodje and Truhlar's tunnelling factor for a parabolic barrier. A prefactor is one saddle's rate divided by exp(−barrier/kT), so it includes the zero-point energy, which the barrier leaves out. Every method's rate has r²SCAN's prefactor, in which any other mode within 15 cm⁻¹ of zero counts as 15. The modes are the whole cell's, at the search's settings. A site's share of the time includes its vibrations' free energy, and a rate from the lowest site counts only for that site's share. Only the sites and saddles that matter most were converged at 540 eV, and have their own hybrids and modes. The rest keep the search's energies, moved as those moved on average, though a hybrid can reorder them by a few tenths of an eV. A linear fit of ours, of the hybrids' energies to interatomic distances, then picked any further minima of charge +2 that a hybrid might put under the lowest, and up to three of those were converged too. One was passed over if it lay in another relaxed film, or if its own or a neighbour's undoing showed a gain in r²SCAN, or by that fit one of over half its depth in a hybrid. No value is the fit's. It also picked saddles to converge, where their assumed heights made a hybrid's way across seem too low or too high. A step's free energy is never taken as lower than that of either end. Where unconverged minima more than halved D in that way, the weightiest were converged too. A missed hop would make D too low, and a missed deeper site too high. A real film also has rarer and deeper sites than one cell, and other defects that trap, so fewer defects should move more slowly there. A formation energy has the Fermi level at the same method's conduction edge, with the atoms at rest, counts O from ½O₂ and H from ½H₂, and has Kumagai and Oba's correction for a charge's images, as the mean over the cell's converged structures at that charge. The level is the Fermi level at which the lowest forms that were found at the two charges tie, wherever they lie in the cell. It's counted from that edge, so one in the gap is negative. D is the vacancy's, as the net flow of O that it carries, and not a tracer's. D at the edge is for the Fermi level at the conduction edge, if the ionised vacancy freely becomes the cell's lowest neutral one, which is assumed not to move. That one's hops would raise it, and a lower neutral form would lower it. It leaves out the charge +1, and the change in vibrations between those two. In, Ga and Zn count as bonded to O within 2.65, 2.35 and 2.5 Å, and to H within 2.45, 2.2 and 2.25. A bond to O is broken or made if it passes that by 0.15 Å on both sides.", "film's_making": "The film is modelled by 7 cubic, periodic and stoichiometric cells of 180 atoms, with no surface and no hydrogen of their own. A learned potential cooled each from a melt, at 30 K/ps from 1,900 to 700 K, at no pressure. Most compositions were cooled more slowly, but those like this one then tend to crystallise. 5 more of this film's cells were dropped for beginning to crystallise. r²SCAN relaxed the cells to zero pressure, though a cube keeps a shear stress of about 1 GPa, and aged them: it put a vacancy (neutral, and +2) or a proton at each O, or a hydride beside each metal atom, relaxed, undid that and relaxed again, and kept any form that was over 0.04 eV lower with no O–O or metal–metal bond. A wider search can still find lower ones. A sputtered or ALD film isn't made so, and its structure may differ.", "known_errors": "An ionised vacancy's change fills much of so small a cell, so one cell's figures are rough. In six cells of different compositions, r²SCAN's search went on with more starts at every O, about 65% more hops and a longer anneal at 1,000 K. That found a lower way across in three, by 0.10 to 0.32 eV, and moved the barrier by 0.13 eV (root mean square; 9%) and D at 300 °C by 0.9 of a decade. In 12 cells the lowest site and the two weightiest saddles were converged again in a cell eight times as large, in r²SCAN at the lower cutoff and with no new search. The heights of 19 saddles moved by 0.27 eV (root mean square; 19% of the mean barrier), and by up to 0.8, while 5 didn't converge. None of those cells was of lowered density. A minimum that is nearer to several relaxed films than to the first takes the greatest of their gains, which may be too much. At the search's own sites every method takes r²SCAN's gain, which the lowest has in about a third of the cells. Some of a site's depth in a hybrid may be a gain of the film's that r²SCAN lacks. The remaining tests were of single hops in such films. At the full cutoff and with opposite finite differences, 12 hops' r²SCAN prefactors moved by 0.08 of a decade (root mean square; 20%), but the harmonic approximation itself wasn't tested. At the same structures, 31 r²SCAN barriers differed in VASP by 0.05 eV (root mean square; 6%). Against the RPA at the same structures, 36 barriers of defects with H were on average 12% lower in r²SCAN, and 7 to 8% in HSE06 and DD-PBE0, while HISS's scattered by 12%. For 24 of bare vacancies, the root mean square difference was 5% in HSE06 and DD-PBE0, 10% in r²SCAN and 14% in HISS.", "lab_check": "We found no measured barrier or rate that is known to be this defect's, so these values are unchecked. Models of films' anneals and transistors' drift that were built on like calculations have missed their tests against measurements.", "cell": {"name": "cell 5", "atoms": "In72 O108", "side_Å": 13.43, "film's_density_g/cm³": 6.77, "defects_per_cm³": "4e+20"}, "search": "757 relaxations and 630 tried hops gave 388 minima and 254 saddles that were kept. Of those, 6 sites and 12 tops were converged at 540 eV and kept, which in r²SCAN at 300 °C have 99% of the defect's time and 75% of the resistance. The main ones are given.", "lowest_sites": [{"site": "O 88 (In4)", "film's_change": {"furthest_move": "O by 1.52 Å", "move_over_0.5_Å": "7 O and 3 In", "bonds_broken": "7 In–O", "bonds_made": "5 In–O"}, "over_the_lowest_eV": {"r²SCAN": 0.0, "HSE06": 0.0, "DD-PBE0": 0.0, "HISS": 0.0, "HSE06, relaxed": 0.0}, "share_of_the_defect's_time_in_r²SCAN": {"100 °C": "11%", "400 °C": "9%"}}, {"site": "O 97 (In4)", "film's_change": {"furthest_move": "O by 1.50 Å", "move_over_0.5_Å": "6 O and 2 In", "bonds_broken": "3 In–O", "bonds_made": "4 In–O"}, "over_the_lowest_eV": {"r²SCAN": 0.02, "HSE06": 0.15, "DD-PBE0": 0.14, "HISS": 0.28, "HSE06, relaxed": 0.12}, "share_of_the_defect's_time_in_r²SCAN": {"100 °C": "42%", "400 °C": "34%"}}, {"site": "O 97 (In4)", "film's_change": {"furthest_move": "O by 1.51 Å", "move_over_0.5_Å": "6 O and 1 In", "bonds_broken": "3 In–O", "bonds_made": "3 In–O"}, "over_the_lowest_eV": {"r²SCAN": 0.06, "HSE06": 0.23, "DD-PBE0": 0.22, "HISS": 0.41, "HSE06, relaxed": 0.24}, "share_of_the_defect's_time_in_r²SCAN": {"100 °C": "30%", "400 °C": "38%"}}], "lowest_way_across_in_r²SCAN": {"steps": 9, "sites": "O 130 (In3), O 99 (In3), O 82 (In4), O 99 (In3), O 153 (In4), O 132 (In4), O 130 (In3)"}, "limiting_steps": [{"step": "the film rearranges about the defect", "top": "a saddle", "sites": ["In4"], "O_moves_Å": 1.36, "film's_change": {"furthest_move": "O by 1.36 Å", "move_over_0.5_Å": "1 O and 1 In", "bonds_broken": "1 In–O", "bonds_made": "2 In–O"}, "moving_O's_metals": "In at 2.09 Å (5 O), In at 2.11 Å (6 O)", "atoms_within_3.5_Å_of_the_moving_O_xyz": "O 0.00 0.00 0.00; In 1.28 1.57 0.52; In -1.18 -1.43 1.01; In -1.67 1.96 -1.31; O 0.30 2.62 -1.18; O 2.61 0.88 -1.03; O -2.06 0.36 2.08; In 1.01 -2.52 -1.20; O 0.59 -1.04 -2.78; O 1.35 0.99 2.59; O 0.16 -1.49 2.74; O -0.79 -3.05 -0.38; In 2.15 -1.00 2.11; O -2.50 0.30 -2.11; In 1.36 1.32 -2.71; O 2.45 -2.27 0.46", "imaginary_wavenumber_cm⁻¹": 129, "over_the_lowest_site_eV": {"r²SCAN": 1.26, "HSE06": 1.66, "DD-PBE0": 1.63, "HISS": 2.16, "HSE06, relaxed": 1.62}, "prefactor_from_r²SCAN's_lowest_site_THz": {"100 °C": 1700.0, "200 °C": 1100.0, "300 °C": 880.0, "400 °C": 760.0}, "share_of_the_network's_resistance_in_r²SCAN": {"100 °C": "39%", "400 °C": "30%"}}, {"step": "O moves into the vacancy", "top": "a saddle", "sites": ["In4", "In3"], "O_moves_Å": 2.22, "film's_change": {"furthest_move": "O by 2.22 Å", "move_over_0.5_Å": "2 O and 1 In", "bonds_broken": "4 In–O", "bonds_made": "2 In–O"}, "moving_O's_metals": "In at 1.98 Å (5 O), In at 2.00 Å (5 O)", "atoms_within_3.5_Å_of_the_moving_O_xyz": "O 0.00 0.00 0.00; In 1.46 0.39 -1.28; In -1.74 0.40 0.90; O -2.43 -1.46 0.14; O 2.33 -1.52 -0.84; O 0.48 2.36 -1.97; O -2.30 2.17 -0.14; O -1.20 -0.07 2.94; In -2.19 -1.43 -2.01", "imaginary_wavenumber_cm⁻¹": 132, "over_the_lowest_site_eV": {"r²SCAN": 1.14, "HSE06": 1.25, "DD-PBE0": 1.24, "HISS": 1.45, "HSE06, relaxed": 1.24}, "prefactor_from_r²SCAN's_lowest_site_THz": {"100 °C": 44.0, "200 °C": 38.0, "300 °C": 35.0, "400 °C": 34.0}, "share_of_the_network's_resistance_in_r²SCAN": {"100 °C": "27%", "400 °C": "8%"}, "sets_the_barrier_in": ["r²SCAN"]}, {"step": "O moves into the vacancy", "top": "a saddle", "sites": ["In3", "In3"], "O_moves_Å": 2.04, "film's_change": {"furthest_move": "O by 2.20 Å", "move_over_0.5_Å": "5 O and 1 In", "bonds_broken": "7 In–O", "bonds_made": "3 In–O"}, "moving_O's_metals": "In at 2.05 Å (5 O), In at 2.09 Å (6 O), In at 2.54 Å (6 O), In at 2.62 Å (6 O)", "atoms_within_3.5_Å_of_the_moving_O_xyz": "O 0.00 0.00 0.00; In -1.62 0.86 0.92; In 0.78 -0.82 -1.76; In 0.85 2.29 -0.68; In 1.98 -0.38 1.67; O -0.22 2.52 1.17; O 2.44 1.33 0.57; O 0.99 1.23 -2.52; O 0.57 0.43 2.96; O 1.58 -2.35 1.22; O 0.12 -2.83 -1.30; O -0.99 -0.72 -3.06; O -3.32 -0.15 -0.27; O 2.88 -1.09 -1.29; In -0.62 -3.25 0.62", "over_the_lowest_site_eV": {"r²SCAN": 1.12, "HSE06": 1.39, "DD-PBE0": 1.37, "HISS": 1.78, "HSE06, relaxed": 1.25}, "share_of_the_network's_resistance_in_r²SCAN": {"100 °C": "3%", "400 °C": "8%"}}, {"step": "O moves into the vacancy", "top": "a saddle", "sites": ["In3", "In4"], "O_moves_Å": 2.84, "film's_change": {"furthest_move": "O by 2.84 Å", "move_over_0.5_Å": "4 O and 1 In", "bonds_broken": "3 In–O", "bonds_made": "3 In–O"}, "moving_O's_metals": "In at 2.01 Å (4 O), In at 2.07 Å (6 O)", "atoms_within_3.5_Å_of_the_moving_O_xyz": "O 0.00 0.00 0.00; In -0.75 -1.84 0.29; In 1.80 0.56 -0.84; O 0.60 2.49 -0.53; In -0.74 1.75 -1.98; O 0.73 0.54 -2.70; O -2.14 1.88 -0.36; In -0.70 2.57 1.10; O -2.64 -1.32 0.93; O 2.87 -1.23 -0.19; O -0.71 1.42 2.83; O 0.81 -3.17 0.49; O 0.93 -1.69 2.70", "imaginary_wavenumber_cm⁻¹": 98, "over_the_lowest_site_eV": {"r²SCAN": 1.28, "HSE06": 1.14, "DD-PBE0": 1.15, "HISS": 1.05, "HSE06, relaxed": 1.13}, "prefactor_from_r²SCAN's_lowest_site_THz": {"100 °C": 4.5, "200 °C": 5.2, "300 °C": 5.6, "400 °C": 5.8}, "share_of_the_network's_resistance_in_r²SCAN": {"100 °C": "0%", "400 °C": "0%"}, "sets_the_barrier_in": ["HSE06", "DD-PBE0", "HSE06, relaxed"]}, {"step": "O moves into the vacancy", "top": "a saddle", "sites": ["In4", "In4"], "O_moves_Å": 1.63, "film's_change": {"furthest_move": "O by 1.63 Å", "move_over_0.5_Å": "2 O and 1 In", "bonds_broken": "1 In–O", "bonds_made": "4 In–O"}, "moving_O's_metals": "In at 2.06 Å (5 O), In at 2.11 Å (6 O), In at 2.61 Å (5 O)", "atoms_within_3.5_Å_of_the_moving_O_xyz": "O 0.00 0.00 0.00; In -2.06 0.02 0.02; In 1.73 -1.09 -0.52; In -0.20 -0.89 2.44; In 0.03 2.74 -0.10; O 1.87 -1.05 1.78; O -1.88 2.10 0.29; O 3.02 0.54 -0.15; O -2.18 -0.56 -2.13; O -2.23 -1.06 1.88; O 1.27 -0.97 -2.72; O 0.25 1.01 3.01; In -0.44 -0.07 -3.34; In 2.45 0.92 2.15", "imaginary_wavenumber_cm⁻¹": 117, "over_the_lowest_site_eV": {"r²SCAN": 0.84, "HSE06": 0.97, "DD-PBE0": 0.96, "HISS": 1.18, "HSE06, relaxed": 0.97}, "prefactor_from_r²SCAN's_lowest_site_THz": {"100 °C": 8.6, "200 °C": 7.5, "300 °C": 7.0, "400 °C": 6.7}, "share_of_the_network's_resistance_in_r²SCAN": {"100 °C": "0%", "400 °C": "0%"}, "sets_the_barrier_in": ["HISS"]}], "long-range_barrier_eV": {"r²SCAN": 1.14, "HSE06": 1.14, "DD-PBE0": 1.15, "HISS": 1.18, "HSE06, relaxed": 1.13}, "its_range_across_methods": {"eV": 0.04, "percent_of_their_mean": 4}, "that_barrier_plus_the_lowest_site's_formation_energy_eV": {"r²SCAN": 2.07, "HSE06": 1.89, "DD-PBE0": 2.48, "HISS": 2.72, "HSE06, relaxed": 2.02}, "plainly_relaxed_vacancies_over_the_lowest_site_in_r²SCAN_eV": {"least": 0.0, "median": 1.44}, "level_(+2/0)_between_the_lowest_forms,_from_the_conduction_edge_eV": {"r²SCAN": 0.83, "HSE06": 0.74, "DD-PBE0": 0.46, "HISS": 0.5, "HSE06, relaxed": 0.7}, "diffusivity": {"100 °C": {"log10_of_D_in_cm²/s": {"r²SCAN": -16.5, "HSE06": -17.0, "DD-PBE0": -17.1, "HISS": -17.0, "HSE06, relaxed": -17.0}, "range_in_decades": 0.6, "log10_of_D_at_the_edge": "the same"}, "200 °C": {"log10_of_D_in_cm²/s": {"r²SCAN": -13.3, "HSE06": -13.8, "DD-PBE0": -13.9, "HISS": -13.7, "HSE06, relaxed": -13.7}, "range_in_decades": 0.5, "log10_of_D_at_the_edge": "the same"}, "300 °C": {"log10_of_D_in_cm²/s": {"r²SCAN": -11.2, "HSE06": -11.7, "DD-PBE0": -11.7, "HISS": -11.6, "HSE06, relaxed": -11.6}, "range_in_decades": 0.5, "log10_of_D_at_the_edge": "the same"}, "400 °C": {"log10_of_D_in_cm²/s": {"r²SCAN": -9.8, "HSE06": -10.2, "DD-PBE0": -10.3, "HISS": -10.1, "HSE06, relaxed": -10.1}, "range_in_decades": 0.5, "log10_of_D_at_the_edge": "the same"}}, "Arrhenius_fit_of_D": {"activation_energy_eV": {"r²SCAN": 1.13, "HSE06": 1.13, "DD-PBE0": 1.14, "HISS": 1.15, "HSE06, relaxed": 1.13}, "log10_of_D0_in_cm²/s": {"r²SCAN": -1.3, "HSE06": -1.7, "DD-PBE0": -1.7, "HISS": -1.5, "HSE06, relaxed": -1.7}}, "notes": ["The defect was undone at 46 minima of charge +2, and the film gained under 0.05 eV at each.", "At 1 of these sites and saddles the modes failed, or didn't suit a minimum or a saddle, so the others' stand in.", "At 1 of the converged sites and tops the run in relaxed HSE06 failed or moved away, so the HSE06 single point stands in, plus the others' mean change on relaxing."], "run_times": ["rough r²SCAN relaxations of a search, in our DFT code, 144 runs (180 atoms): 69 to 2,128 s each on 4 vCPUs (AMD EPYC, Intel Xeon).", "rough r²SCAN searches for saddles, from guesses or nudged elastic bands, with their descents, in our DFT code, 218 runs (179 atoms): 514 to 6,083 s each on 4 vCPUs (AMD EPYC, Intel Xeon).", "r²SCAN relaxation and single point, in our DFT code, 6 runs (179 atoms): 194 to 1,101 s each on 8 vCPUs (AMD EPYC, Intel Xeon).", "single points in HSE06, DD-PBE0, HISS, with the search for lower states, in our DFT code, 3 runs (179 atoms): 714 to 930 s each on 16 vCPUs (AMD EPYC).", "HSE06 relaxation and single point, in our DFT code, 6 runs (179 atoms): 23 to 32 s each on one H100.", "the whole cell's rough r²SCAN force constants, by finite differences, in our DFT code, 14 runs (179 atoms): 8,783 to 30,007 s each on 4 vCPUs (AMD EPYC, Intel Xeon).", "single points in HSE06, DD-PBE0, HISS, with the search for lower states, in our DFT code, 15 runs (179 atoms): 38 to 56 s each on one H100.", "r²SCAN saddle search and single point, in our DFT code, 12 runs (179 atoms): 253 to 1,306 s each on 8 vCPUs (AMD EPYC, Intel Xeon).", "HSE06 saddle search and single point, in our DFT code, 12 runs (179 atoms): 30 to 92 s each on one H100.", "the whole cell's rough r²SCAN force constants, by finite differences, in our DFT code, 4 runs (179 atoms): 148 to 221 s each on one H100.", "the molecule O₂ in each method, in our DFT code (2 atoms): 53 s on one H200."]}